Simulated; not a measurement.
{"property": "segregation of a dopant, solute or vacancy to a planar fault", "host": "Si", "host_structure": "diamond-cubic", "fault": "coherent twin boundary on (1 1 1)", "guest": "S on a site of Si, neutral", "series": ["Guests on sites of Si at the coherent twin boundary on (1 1 1) in diamond-cubic Si"], "definition": "A segregation energy is that of the cell with the guest at a site, less that with it at the reference, 8.2 Å from the fault's middle. A negative one means that the fault binds the guest. The record is for this charge alone, which needn't be the stable one.", "method": "r²SCAN in VASP 6.6.1, with plane waves and PAW, in a fixed periodic cell of 288 sites, in which the faults lie 19 Å apart and the guest 13.3 Å from its images. The learned potential PET-MAD, which knows no charge, relaxed 24 starts, with the guest or its neighbours pushed off each site. r²SCAN relaxed every atom, from each ideal site, and from six pushes of the guest or a neighbour, shaken and without symmetry. It took the PAW files Si and S, and our own optimiser moved the atoms. Any Bader charges are critic2's, on VASP's grid, and any moments are within the PAW spheres. The plane waves had a cutoff of 350 eV, with Gaussian smearing of 0.01 eV, and energies are taken to zero width. The k-mesh was 2×2×1, shifted off Γ. Each final structure was run with and without spin, unless it had closed shells and a gap of over 0.4 eV, and the lower state kept. HSE06 and PBEsol repeated the main sites as single points on r²SCAN's structures, at 350 and 350 eV. The structures were scaled by 0.999 for PBEsol, which brings the pure host to that functional's own volume. HSE06 began from r²SCAN's spin, at the one k-point (¼, ¼, ¼) and with a coarser grid for the orbitals, and its energies add r²SCAN's change from those to its own mesh and grid. There is no spin–orbit coupling, and no vibration or temperature. Neighbours are listed out to 2.87 Å, or to 1.22 times the nearest one's distance if that is more. The clean fault's and the perfect crystal's values are from smaller cells, with their own meshes and cutoffs.", "known_errors": "No segregation energy has been checked against a measurement. Wider or longer cells moved ten guests' energies by 0.003 eV (3%) on average, and at most by 0.019. A search with about three times the starts, and harder shakes, changed one of 32 cases drawn at random by over 0.01 eV: an interstitial H, by 0.08. None of those guests had a lone pair. Any checks and tests that are quoted were made in another program, our DFT code, on like cells. On 33 cases in semiconductors, the two programs' segregation energies differed on average by 0.005 eV (2%) in r²SCAN and 0.004 (2%) in HSE06, and at most by 0.04 of 1.5 eV.", "segregation_energy_on_the_site_nearest_the_fault's_middle_eV": {"r2SCAN": 0.023, "HSE06": 0.019, "PBEsol": 0.019}, "agreement": "The methods agree on the sign. They span 0.004, or 20% of their mean size.", "lowest_site_near_the_fault": {"height_ang": -1.97, "segregation_energy_eV": {"r2SCAN": -0.144, "HSE06": -0.15, "PBEsol": -0.129}}, "sites": [{"height_ang": -1.19, "segregation_energy_eV": {"r2SCAN": 0.023, "HSE06": 0.019, "PBEsol": 0.019}, "r2SCAN": {"without_the_guest": {"stacking": "hexagonal", "neighbours_ang": "3 Si at 2.356, 1 Si at 2.374"}, "neighbours_ang": "1 Si at 2.449, 2 Si at 2.462, 1 Si at 2.469", "move_off_the_site_ang": 0.0, "bader_charge_e": -1.0, "gap_on_a_mesh_that_misses_the_band_edges_eV": 0.22}}, {"height_ang": -1.97, "segregation_energy_eV": {"r2SCAN": -0.144, "HSE06": -0.15, "PBEsol": -0.129}, "r2SCAN": {"without_the_guest": {"stacking": "cubic", "neighbours_ang": "4 Si at 2.356"}, "neighbours_ang": "1 Si at 2.399, 1 Si at 2.476, 2 Si at 2.482", "move_off_the_site_ang": 0.02, "bader_charge_e": -1.0, "gap_on_a_mesh_that_misses_the_band_edges_eV": 0.33}}, {"height_ang": -4.33, "segregation_energy_eV": {"r2SCAN": 0.049}, "r2SCAN": {"without_the_guest": {"stacking": "cubic", "neighbours_ang": "4 Si at 2.355"}, "neighbours_ang": "1 Si at 2.413, 1 Si at 2.467, 1 Si at 2.478, 1 Si at 2.485", "move_off_the_site_ang": 0.01, "bader_charge_e": -1.0, "gap_on_a_mesh_that_misses_the_band_edges_eV": 0.23}}, {"height_ang": -5.11, "segregation_energy_eV": {"r2SCAN": 0.026}, "r2SCAN": {"without_the_guest": {"stacking": "cubic", "neighbours_ang": "4 Si at 2.355"}, "neighbours_ang": "1 Si at 2.441, 1 Si at 2.465, 2 Si at 2.473", "move_off_the_site_ang": 0.01, "bader_charge_e": -1.0, "gap_on_a_mesh_that_misses_the_band_edges_eV": 0.23}}, {"height_ang": -7.47, "segregation_energy_eV": {"r2SCAN": -0.002}, "r2SCAN": {"without_the_guest": {"stacking": "cubic", "neighbours_ang": "4 Si at 2.355"}, "neighbours_ang": "1 Si at 2.440, 1 Si at 2.466, 2 Si at 2.473", "move_off_the_site_ang": 0.0, "bader_charge_e": -1.0, "gap_on_a_mesh_that_misses_the_band_edges_eV": 0.26}}, {"height_ang": 8.25, "role": "the reference", "stands_at_eV": 0.0, "r2SCAN": {"without_the_guest": {"stacking": "cubic", "neighbours_ang": "4 Si at 2.355"}, "neighbours_ang": "1 Si at 2.438, 1 Si at 2.466, 2 Si at 2.476", "move_off_the_site_ang": 0.01, "bader_charge_e": -1.0, "gap_on_a_mesh_that_misses_the_band_edges_eV": 0.26}}], "change_in_the_fault's_energy_for_each_percent_of_those_sites_mJ_per_m2": {"about": "It's an estimate for dilute guests spread at random, with no segregation. One part sums the energies on the 8 atomic planes of Si nearest the fault, and is uncertain by about 0.5, from the reference alone. The other is from the fault's own stress, as each per cent changes the lattice by −0.016%, taken as alike along all axes.", "r2SCAN": -1.3, "its_parts": {"from_the_sites": -1.2, "from_the_lattice": -0.1}}, "relaxation_volume_at_the_reference_from_the_cell's_pressure_r2SCAN_ang3": -1.0, "clean_fault_r2SCAN": {"energy_mJ_per_m2": 19.0, "expansion_along_the_normal_ang": 0.017, "volume_for_each_site_ang3": 20.14}, "perfect_crystal_r2SCAN": {"space_group": "Fd-3m (227)", "unstrained_cell_to_which_the_indices_refer": {"a_ang": 5.44, "b_ang": 5.44, "c_ang": 5.44, "alpha": 90.0, "beta": 90.0, "gamma": 90.0}, "bulk_modulus_at_fixed_shape_and_sites_GPa": 98, "unstrained_gap_on_its_own_denser_mesh_eV": 0.78}, "structures_r2SCAN": {"about": "The atoms are those nearest the guest, in Å from it, with z along the fault's normal.", "cell_ang": [[11.54, -6.663, 0.0], [0.0, 13.325, 0.0], [0.0, 0.0, 37.723]], "at_a_height_of_-1.19_ang": ["S 0.000 0.000 0.000", "Si 2.007 1.158 -0.794", "Si 0.002 0.000 2.460", "Si -2.016 1.167 -0.799", "Si 0.004 -2.336 -0.800", "Si 1.913 1.102 -3.137", "Si -1.920 1.105 -3.139", "Si 0.000 -2.220 -3.139", "Si 1.912 3.345 0.015", "Si 3.854 -0.020 0.015", "Si -1.938 1.116 3.139", "Si -0.001 -2.238 3.139", "Si -3.856 -0.018 0.014", "Si 1.939 1.118 3.143", "Si -1.942 -3.335 0.014", "Si -1.919 3.350 0.014", "Si 1.943 -3.340 0.014"], "at_the_reference": ["S 0.000 0.000 0.000", "Si -0.002 -0.001 2.438", "Si 2.015 1.164 -0.818", "Si 0.002 -2.336 -0.819", "Si -2.023 1.170 -0.819", "Si 1.933 -1.119 3.122", "Si -0.003 2.234 3.121", "Si -1.938 -1.119 3.122", "Si 1.912 1.104 -3.152", "Si -0.001 -2.210 -3.152", "Si -1.915 1.105 -3.152", "Si 1.912 3.344 0.006", "Si 3.852 -0.015 0.006", "Si -1.940 -3.331 0.005", "Si -3.855 -0.015 0.005", "Si 1.939 -3.335 0.005", "Si -1.919 3.347 0.005"]}, "run_times": ["r²SCAN relaxation of the perfect crystal, in VASP (2 atoms): 40 s on 16 vCPUs (AMD EPYC).", "r²SCAN relaxation of a fault, with single points of it and of the perfect crystal, in VASP (24 atoms): 175 s on 32 vCPUs (Intel Xeon).", "a search of a guest's sites and forms on the learned potential PET-MAD (288 atoms): 94 s on 16 vCPUs (Intel Xeon).", "r²SCAN runs of the wide cell without a guest, in VASP, 2 runs (288 atoms): 1,007 to 2,987 s each on 32 vCPUs (AMD EPYC).", "r²SCAN relaxation and single point of a guest at one site, in VASP, 42 runs (288 atoms): 4,153 to 11,989 s each on 32 vCPUs (AMD EPYC, Intel Xeon).", "HSE06 single points on r²SCAN's structures, in VASP, 3 runs (288 atoms): 3,931 to 4,206 s each on 32 vCPUs (AMD EPYC).", "PBEsol search for the perfect crystal's volume, in VASP (2 atoms): 10 s on 16 vCPUs (Intel Xeon).", "PBEsol single points on r²SCAN's structures, in VASP, 3 runs (288 atoms): 2,265 to 2,470 s each on 32 vCPUs (AMD EPYC)."]}